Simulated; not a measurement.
{"series": "Adsorption of PH3 on H-ended (100) faces, beyond DFT", "what_changes": "the semiconductor", "about": "These values are gathered from the members' own records, and the series may have further members that aren't given here. A pair of members is compared in the methods that have both. The methods disagree on it if two put it in opposite orders, each by more than any stated margin, and it's otherwise too close to tell if one is within that margin. Signs are counted likewise. A percentage is null where the mean size is within the margin. Agreement between methods doesn't show that they're right.", "quantities": [{"quantity": "adsorption energy, in eV", "methods_and_checks": ["Plane-wave PAW DFT, with one adsorbate in a periodic slab's cell. A learned potential proposed the poses, r²SCAN+rVV10 relaxed the best, and the other functionals took its lowest structure, which they relaxed again on metals and left as it was elsewhere, so another form may be lower in them. Each value is for the lowest structure found in which the adsorbate stays whole, counted from the clean slab and the free adsorbate, and is negative for binding. A member that reacted in every start, or in effect in its lowest structure, is missing. Reactions weren't searched for and no barrier was calculated, so a member with no remark on a lower product may be only metastable too. Members can also differ in their cell, as each one's coverage shows, and unlike surfaces in their slab's thickness and in how fully they're ended. The methods beyond DFT are single points on r²SCAN+rVV10's structures. The RPA takes the whole slab and PBEsol's orbitals, and rSE adds renormalised single excitations. A CCSD(T)-corrected value is RPA+rSE's on the slab, or failing that r²SCAN+rVV10's, plus CCSD(T)'s difference from it on a capped cluster."], "members": [{"member": "Si(100)-(2×1), with one H on each dimer atom", "note": "0.8 per nm²; no bond to the surface; in r²SCAN+rVV10 its class is unchecked against measurements; in CCSD(T) its class is unchecked against measurements", "CCSD(T)-corrected": -0.24, "RPA+rSE": -0.23, "RPA": -0.16, "r²SCAN+rVV10": -0.2, "rev-vdW-DF2": -0.21, "RPBE-D3": -0.17, "HSE06-D3": -0.32, "ωB97M-V": -0.29}, {"member": "Si₀.₅Ge₀.₅(100)-(2×1), with one H on each dimer atom", "note": "0.8 per nm²; no bond to the surface; in r²SCAN+rVV10 its class is unchecked against measurements; in RPA+rSE its class is unchecked against measurements", "RPA+rSE": -0.25, "RPA": -0.19, "r²SCAN+rVV10": -0.23, "rev-vdW-DF2": -0.22, "RPBE-D3": -0.2, "HSE06-D3": -0.34, "ωB97M-V": -0.31}], "agreement": {"margin": 0.05, "all methods": {"on_each_member's_sign": {"agree": 2, "disagree": 0}, "on_each_pair's_order": {"agree": 0, "disagree": 0, "too_close_to_tell": 1}}, "RPA against RPA+rSE": {"on_each_member's_sign": {"agree": 2, "disagree": 0}, "on_each_pair's_order": {"agree": 0, "disagree": 0, "too_close_to_tell": 1}, "mean_difference": 0.065, "mean_absolute_difference_as_percent_of_the_mean_size": 27.1, "mean_absolute_difference_in_changes_between_members_as_percent_of_their_mean_size": null}, "r²SCAN+rVV10 against RPA+rSE": {"on_each_member's_sign": {"agree": 2, "disagree": 0}, "on_each_pair's_order": {"agree": 0, "disagree": 0, "too_close_to_tell": 1}, "mean_difference": 0.025, "mean_absolute_difference_as_percent_of_the_mean_size": 10.4, "mean_absolute_difference_in_changes_between_members_as_percent_of_their_mean_size": null}, "rev-vdW-DF2 against RPA+rSE": {"on_each_member's_sign": {"agree": 2, "disagree": 0}, "on_each_pair's_order": {"agree": 0, "disagree": 0, "too_close_to_tell": 1}, "mean_difference": 0.025, "mean_absolute_difference_as_percent_of_the_mean_size": 10.4, "mean_absolute_difference_in_changes_between_members_as_percent_of_their_mean_size": null}, "RPBE-D3 against RPA+rSE": {"on_each_member's_sign": {"agree": 2, "disagree": 0}, "on_each_pair's_order": {"agree": 0, "disagree": 0, "too_close_to_tell": 1}, "mean_difference": 0.055, "mean_absolute_difference_as_percent_of_the_mean_size": 22.9, "mean_absolute_difference_in_changes_between_members_as_percent_of_their_mean_size": null}, "HSE06-D3 against RPA+rSE": {"on_each_member's_sign": {"agree": 2, "disagree": 0}, "on_each_pair's_order": {"agree": 0, "disagree": 0, "too_close_to_tell": 1}, "mean_difference": -0.09, "mean_absolute_difference_as_percent_of_the_mean_size": 37.5, "mean_absolute_difference_in_changes_between_members_as_percent_of_their_mean_size": null}, "ωB97M-V against RPA+rSE": {"on_each_member's_sign": {"agree": 2, "disagree": 0}, "on_each_pair's_order": {"agree": 0, "disagree": 0, "too_close_to_tell": 1}, "mean_difference": -0.06, "mean_absolute_difference_as_percent_of_the_mean_size": 25.0, "mean_absolute_difference_in_changes_between_members_as_percent_of_their_mean_size": null}}}]}